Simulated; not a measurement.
{"series": "Ordered monolayers: R–PO(OH)₂ → RPO₃H* + H*; bare hexagonal La₂O₃(0001); 3.74 molecules per nm²", "what_changes": "the tail", "about": "These values are gathered from the members' own records, and the series may have further members that aren't given here. A pair of members is compared in the methods that have both. The methods disagree on it if two put it in opposite orders, each by more than any stated margin, and it's otherwise too close to tell if one is within that margin. Signs are counted likewise. A percentage is null where the mean size is within the margin. Agreement between methods doesn't show that they're right.", "quantities": [{"quantity": "the energy of the equation, per molecule, in eV", "members": [{"member": "R = phenyl", "note": "Protons moved as it relaxed. In each cell the molecules have given 4 to the face, where by the equation they give 2. The values are of the relaxed structure. One of the face's La has moved by 1.3 Å under the layer, and the values include that change of the face.", "rev-vdW-DF2": -3.8, "r²SCAN+rVV10": -4.21, "optB88-vdW": -4.07, "BEEF-vdW": -3.17}, {"member": "R = octyl", "note": "Protons moved as it relaxed. In each cell the molecules have given 4 to the face, where by the equation they give 2. The values are of the relaxed structure. One of the face's La has moved by 1.6 Å under the layer, and the values include that change of the face.", "rev-vdW-DF2": -4.07, "r²SCAN+rVV10": -4.4, "optB88-vdW": -4.49, "BEEF-vdW": -3.66}, {"member": "R = 1H,1H,2H,2H-perfluorodecyl", "note": "Protons moved as it relaxed. In each cell the molecules have given 4 to the face, where by the equation they give 2. The values are of the relaxed structure. One of the face's La has moved by 1.4 Å under the layer, and the values include that change of the face.", "rev-vdW-DF2": -4.06, "r²SCAN+rVV10": -4.62, "optB88-vdW": -4.67, "BEEF-vdW": -3.68}, {"member": "R = dodecyl", "note": "Protons moved as it relaxed. In each cell the molecules have given 4 to the face, where by the equation they give 2. The values are of the relaxed structure. One of the face's La has moved by 1.4 Å under the layer, and the values include that change of the face.", "rev-vdW-DF2": -4.39, "r²SCAN+rVV10": -4.79, "optB88-vdW": -4.94, "BEEF-vdW": -3.67}, {"member": "R = octadecyl", "note": "Protons moved as it relaxed. In each cell the molecules have given 4 to the face, where by the equation they give 2. The values are of the relaxed structure. One of the face's La has moved by 1.3 Å under the layer, and the values include that change of the face.", "rev-vdW-DF2": -4.86, "r²SCAN+rVV10": -5.27, "optB88-vdW": -5.63, "BEEF-vdW": -3.97}], "agreement": {"margin": 0.1, "r²SCAN+rVV10 against rev-vdW-DF2": {"on_each_member's_sign": {"agree": 5, "disagree": 0}, "on_each_pair's_order": {"agree": 9, "disagree": 0, "too_close_to_tell": 1}, "mean_difference": -0.422, "mean_absolute_difference_as_percent_of_the_mean_size": 10.0, "mean_absolute_difference_in_changes_between_members_as_percent_of_their_mean_size": 19.2}, "optB88-vdW against rev-vdW-DF2": {"on_each_member's_sign": {"agree": 5, "disagree": 0}, "on_each_pair's_order": {"agree": 9, "disagree": 0, "too_close_to_tell": 1}, "mean_difference": -0.524, "mean_absolute_difference_as_percent_of_the_mean_size": 12.4, "mean_absolute_difference_in_changes_between_members_as_percent_of_their_mean_size": 48.6}, "BEEF-vdW against rev-vdW-DF2": {"on_each_member's_sign": {"agree": 5, "disagree": 0}, "on_each_pair's_order": {"agree": 7, "disagree": 0, "too_close_to_tell": 3}, "mean_difference": 0.606, "mean_absolute_difference_as_percent_of_the_mean_size": 14.3, "mean_absolute_difference_in_changes_between_members_as_percent_of_their_mean_size": 54.3}}}, {"quantity": "the change of work function, in eV"}]}